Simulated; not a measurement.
{"reaction": "RhH(CO)4 + H → Rh(CO)4 + H2", "what": "Abstraction in the gas: H takes H from Rh.", "about": "One reaction of two uncharged molecules in the gas. The first is a precursor for atomic layer or chemical vapour deposition, a fragment of one or the product of its earlier exchanges, and the other a co-reactant, etchant, by-product or radical that it may meet. Such reactions run where doses overlap, and are only analogues of those on a surface. The reaction was listed by rule, so the same pair may react faster in another way, and its molecules may never have been made. Each is taken as a monomer, though some, such as BH3 and many of Al's, dimerise. Formulas show which atoms are joined, and no multiple bonds.", "method": {"program": "PySCF 2.15.1, in Gaussian basis sets with density fitting. Elements beyond Kr have scalar-relativistic core potentials, and lighter ones no relativity.", "search": "The learned potential OrbMol-v2 searched each molecule's shapes, conformers and spins. It sought the path from random guesses with the bonds half made, and by drawing the free molecules together, and followed each saddle down on both sides. Isomers of one complex are taken to interconvert freely.", "structures": "The lowest few forms of each molecule and the lowest path's saddles were relaxed in ωB97X-D3(BJ), in def2-TZVP with def2-SVP on C and H. So were that path's intermediates, and the reactants' complex and the deepest one where the potential binds them by over 34 kJ/mol, in one whole spin. That functional also gave the harmonic vibrations (by finite differences), the dipoles, the Mayer bond orders and the Hirshfeld charges, whose free atoms are spherical, spin-restricted Hartree–Fock ones.", "energies": "Single points on those structures in def2-TZVPD, with no counterpoise correction. ωB97M-V is the main method, and each molecule has the spin that is lowest in it. Open shells are unrestricted, and so is a singlet saddle, pair's complex or molecule with a partly filled d shell, where ωB97X-D3(BJ) finds that lower. Those states were tested for stability only in that functional, from which the others start. The d⁰ molecules of Cr, Ru and Os were tested too, unless a doubt says otherwise, but are taken as open shells only where all four functionals prefer that by 8 kJ/mol or more, since exact exchange favours it. Other singlet molecules are restricted and untested. r²SCAN has no exact exchange, and usually puts barriers too low. Spin–orbit coupling is left out, but for the levels of free O, OH and halogen atoms, which are from separate first-order PBE0 runs in our DFT code.", "CCSD(T)": "On restricted Hartree–Fock orbitals with a frozen core, in def2-TZVPP, plus MP2's change on going to def2-QZVPP. It isn't extrapolated to a complete basis. Transition metals' outer s and p shells, and the d shells of Ga to Br and In to I, are correlated in these valence bases with no counterpoise correction, which overbinds their saddles and complexes (by up to 26 kJ/mol, or 39%, in a few tests in MP2).", "thermal_terms": "Ideal gases at 1 bar, of rigid rotors with unscaled harmonic vibrations, each in one conformer. The entropy of modes under about 100 cm⁻¹ is damped by Grimme's formula. All the methods share these terms.", "rates": "Transition-state theory from the free reactants over each saddle, with Eckart's tunnelling. That is in series with their meeting, as hard spheres 5 Å across, and with the products' parting, by detailed balance with such a meeting (or for a single product, with its falling apart at kT/h). They're forward rates, in the limit of high pressure, with any complex in a steady state. An error of 10 kJ/mol changes one eightfold at 300 °C. The shared entropies' error can be tenfold too, and isn't in the spread."}, "known_errors": ["Against measurements on small molecules, ωB97M-V missed three of our five marks. Its reaction enthalpies are off by 7 kJ/mol on average (8%) in 27 cases with no transition metal, which passed, and by 20 (24%) in 14 with one, which missed. Its 16 rates of abstraction are off threefold on average, which passed. Its 12 other rates are off twentyfold, and their changes between like cases by 106%, which missed. The worst are its only two of transition metals: Ti(NMe2)4 with NH3 is ten million times too slow, for no known reason, and Fe(CO)4 with H2, which changes spin, 20,000 times too fast. Its 20 activation energies are off by 7 kJ/mol (42%), which missed. In that order CCSD(T), which lacks that Ti case, is off by 6%, 16%, elevenfold, eightfold and 21%. Four more cases have no calculated rate. Nearly all the rates are of silanes and germanes, and none is of Mo, W, Ru, Rh or Ir, nor of an exchange between centres, a silylation, an addition to an oxo or a transfer of O.", "In 47 random cases with a rate, most of them small, a separate search from other random starts gave one over ten times higher in 1 (2%), by 300,000 times, and over ten times lower in 2.", "DFT refines only the potential's lowest saddle for a stage, unless that fails. "], "molecules": {"RhH(CO)4": {"spin": "singlet", "reacting_bonds": ["Rh–H 1.58 Å, order 0.78"], "charges_e": ["Rh +0.16"], "dipole_D": 0.74, "symmetry_number": 3}, "H": {"spin": "doublet", "dipole_D": 0.0, "symmetry_number": 1}, "Rh(CO)4": {"spin": "doublet", "charges_e": ["Rh +0.12"], "dipole_D": 0.0, "symmetry_number": 4}, "H2": {"spin": "singlet", "reacting_bonds": ["H–H 0.76 Å, order 1.00"], "dipole_D": 0.0, "symmetry_number": 2}}, "reaction_enthalpy_at_298_K_kJ_mol": {"ωB97M-V": -143.1, "PW6B95-D3(BJ)": -158.2, "PBE0-D3(BJ)": -144.4, "r²SCAN-D4": -150.2, "CCSD(T)": -142.1, "range": "16.1 kJ/mol, 11% of their mean size", "signs": "agree"}, "of_which_zero_point_kJ_mol": 2.3, "reaction_entropy_at_298_K_J_mol_K": 21.9, "ωB97M-V_reaction_free_energy_at_1_bar_kJ_mol": {"100 °C": -151.1, "200 °C": -153.2, "300 °C": -155.2, "400 °C": -157.1}, "paths": [{"whole_spin": "doublet", "tries": 264, "path": "The lowest found. A lower one may exist.", "stages": [{"saddle_between": "the reactants' complex and the products' complex, by descents in DFT", "imaginary_mode_cm-1": "403i", "enthalpy_over_the_free_reactants_at_298_K_kJ_mol": {"ωB97M-V": 2.7, "PW6B95-D3(BJ)": -2.7, "PBE0-D3(BJ)": -4.8, "r²SCAN-D4": -12.5, "CCSD(T)": -1.0, "range": "15.2 kJ/mol, of values near zero", "signs": "differ"}, "of_which_zero_point_kJ_mol": -0.4, "entropy_at_298_K_J_mol_K": -80.9, "parting": ["Rh–H 1.59 Å, order 0.74"], "forming": ["H–H 1.73 Å, order 0.05"], "charge_on_the_first_reactants_atoms_e": -0.02, "spin_on_them": 0.14, "structure_Å": "Rh 0.00 0.00 0.00; C -1.64 -0.52 -0.93; O -2.63 -0.80 -1.43; C 1.28 -0.61 -1.38; O 2.02 -0.95 -2.18; C 0.64 -1.14 1.46; O 0.98 -1.78 2.33; C 0.51 1.89 0.01; O 0.77 3.00 0.05; H -1.03 0.49 1.11; H -2.15 1.03 2.31"}], "lowest_complexes_found": [{"what": "the reactants' complex", "enthalpy_over_the_free_reactants_at_298_K_kJ_mol": {"ωB97M-V": 0.7, "PW6B95-D3(BJ)": 0.2, "PBE0-D3(BJ)": 0.0, "r²SCAN-D4": 0.1, "range": "0.7 kJ/mol, of values near zero", "signs": "too near zero to tell"}, "entropy_at_298_K_J_mol_K": -42.6, "parting": ["Rh–H 1.58 Å, order 0.78"], "forming": ["H–H 3.22 Å, order 0.00"], "charge_on_the_first_reactants_atoms_e": -0.01, "spin_on_them": 0.01}]}], "rates": {"°C": [100, 200, 300, 400], "log10_rate_constant_cm3_per_molecule_and_s": {"ωB97M-V": [-11.0, -10.9, -10.7, -10.6], "PW6B95-D3(BJ)": [-10.3, -10.3, -10.2, -10.2], "PBE0-D3(BJ)": [-10.0, -10.1, -10.1, -10.0], "r²SCAN-D4": [-9.1, -9.3, -9.4, -9.5], "CCSD(T)": [-10.6, -10.5, -10.4, -10.3], "range": [1.9, 1.6, 1.3, 1.1]}, "ωB97M-V_log10_chance_per_collision": [-2.4, -2.3, -2.2, -2.1], "ωB97M-V_limited_at_300_°C_by": "a saddle", "ωB97M-V_tunnelling_factor_at_the_highest_saddle": [1.1, 1.1, 1.0, 1.0]}, "run_times": ["search over shapes, conformers and spins, with the learned potential OrbMol-v2, 3 runs (2 to 10 atoms): 12 to 42 s each on 4 vCPUs (Intel Xeon).", "ωB97X-D3(BJ) relaxations and vibrations, and single points in four functionals, in PySCF, 2 runs (9 to 10 atoms): 623 to 770 s each on 8 vCPUs (AMD EPYC).", "ωB97X-D3(BJ) relaxations and vibrations, and single points in four functionals, in PySCF, 2 runs (1 to 2 atoms): 3 to 8 s each on 4 vCPUs (AMD EPYC).", "search for a reaction's path, with the learned potential OrbMol-v2, 2 runs (11 atoms): 202 to 371 s each on 16 vCPUs (AMD EPYC).", "ωB97X-D3(BJ) saddle search and vibrations, and single points in four functionals, in PySCF (11 atoms): 3,217 s on 8 vCPUs (AMD EPYC).", "ωB97X-D3(BJ) relaxation of a complex, its vibrations, and single points in four functionals, in PySCF (11 atoms): 1,339 s on 8 vCPUs (AMD EPYC).", "CCSD(T) in a triple-zeta basis, and MP2 in that and a quadruple-zeta one, in PySCF, 2 runs (9 to 11 atoms): 8,027 to 9,115 s each on 32 vCPUs (AMD EPYC).", "CCSD(T) in a triple-zeta basis, and MP2 in that and a quadruple-zeta one, in PySCF (10 atoms): 1,965 s on 16 vCPUs (AMD EPYC).", "CCSD(T) in a triple-zeta basis, and MP2 in that and a quadruple-zeta one, in PySCF, 2 runs (1 to 2 atoms): 2 to 4 s each on 4 vCPUs (AMD EPYC)."]}